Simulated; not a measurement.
{"material": "Fm-3m PbSe(111) on P6₃mc ZnS(10-10) [4H polytype]", "family": "junctions of semiconductors and insulators", "design": {"substrate": "ZnS P6_3mc", "film": "PbSe", "fit": 1}, "method": "One abrupt interface between two stoichiometric slabs in vacuum, at 0 K, with the film strained to the substrate. Indices are on the axes of each space group's standard setting. Each crystal was relaxed beforehand in r²SCAN+rVV10 in VASP. The learned potential PET-MAD ranked its faces and endings, and with D3 chose the arrangement, and but for magnetic metals and some other magnets set the film's thinning and inner displacements and each slab's far face, which DFT holds as they are. r²SCAN+rVV10 in our DFT code (PAW, 480 eV, dipole correction) relaxed up to 6 Å on each side of the interface, and the same atoms of each slab alone, for up to three pairs of endings. The values are those of the pair with the highest work of separation less the cost of its two cuts, which is the potential's less what the bare slabs gain in DFT. Band edges are those of the unstrained bulk crystals in HSE06, plus any spin–orbit shift, lined up by the atoms' potentials in each slab's middle, and followed to the interface along any field there. The spin–orbit shifts of PbSe are HSE06's own, on that build. They're how far the whole zone's edges move, against the mean potential, when the coupling is turned on. The spin–orbit shifts of ZnS are from r²SCAN in VASP.", "check_against_measurements": {"summary": "The valence offsets were compared with published measurements on 103 pairs, whatever face was measured, and the conduction offsets on 40, many of them derived from measured gaps. They were 0.91 and 0.93 eV off (root mean square). Half of the valence offsets were within 0.38 eV, but 19 missed by over 1 eV, and the worst by 3.9 eV. Sorted afterwards, those with a face that is said to be made neutral by a partly filled plane, or with a warning of a field, did no better than predicting no change, and those with a gap of over 6 eV were about 1.2 eV off. The work and the dipole are unchecked. About a fifth of the library was added after this comparison: most of its magnets, ordered alloys and semimetals, every crystal of over 24 atoms, and those with Pr, Nd or a noble gas.", "properties": {"valence offset": {"bar": "missed, with a mean error in a change of 0.92 eV, against a bar of 0.35 and 1.76 for predicting no change", "least_change_taken_as_resolved": "0.95 eV"}, "conduction offset": {"bar": "missed, with a mean error in a change of 0.70 eV, against a bar of 0.35 and 1.42 for predicting no change", "least_change_taken_as_resolved": "0.95 eV"}}}, "known_limit": "Our DFT code often warns that a k-mesh, which is shifted off Γ, lacks the crystal's symmetry. For 107 bulk crystals with that warning, the HSE06 gaps were within 0.1 eV of VASP's. Its effect on the slabs is untested.", "warnings": ["Nothing tests how far the two crystals would react in time, or whether this interface could be grown. Other faces, endings or oxygen contents can give very different values."], "caution": "Some of these results are doubtful; see the notes after them.", "substrate": {"formula": "ZnS", "space_group": "P6_3mc", "lattice_lengths_A": [3.796, 3.796, 12.425], "face": "(10-10)", "cells_in_the_ending": 1, "outer_planes_before_relaxing": "ZnS, Zn₂S₂ at 1.1 Å, ZnS at 2.2 Å", "on_the_relaxed_bare_face": "each element's outermost atom lies at a depth of 0.0 Å for S and 0.7 Å for Zn", "hse06_gap_eV": 3.44, "r2scan_rvv10_gap_without_spin_orbit_coupling_eV": 2.73, "spin_orbit_coupling_included": true, "bare_ionisation_energy_eV": 6.83, "bare_electron_affinity_eV": 3.39}, "film": {"formula": "PbSe", "space_group": "Fm-3m", "lattice_lengths_A": [6.145, 6.145, 6.145], "face": "(111)", "cells_in_the_ending": 2, "outer_planes_before_relaxing": "Pb, Se₂ at 1.8 Å", "on_the_relaxed_bare_face": "each element's outermost atom lies at a depth of 0.0 Å for Pb and 1.3 Å for Se", "note": "The lattice lengths are the unstrained crystal's, and the bare levels the strained film's.", "hse06_gap_eV": 0.15, "r2scan_rvv10_gap_without_spin_orbit_coupling_eV": 0.57, "spin_orbit_coupling_included": true, "bare_ionisation_energy_eV": 4.05, "bare_electron_affinity_eV": 3.9}, "fit": "6 cells of PbSe(111) on 2 of ZnS(10-10), with [11-2] along [1-210], in 94.3 Å² and 180 atoms; the film is strained by +0.9% and −4.7% in the plane and +2.6% along its normal", "values": {"valence_offset_eV": 1.77, "conduction_offset_eV": -1.52, "work_of_separation_J_per_m2": 0.35, "shortest_distance_across_A": 2.4, "interface_dipole_eV": -1.01, "alignment": "straddling (type I), with the lower conduction edge in PbSe and the higher valence edge in PbSe"}, "standard_errors": {}, "definitions": {"valence_offset_eV": "The film's valence edge less the substrate's.", "conduction_offset_eV": "The film's conduction edge less the substrate's.", "work_of_separation_J_per_m2": "The energy to part the interface into two relaxed slabs, with the film still strained.", "shortest_distance_across_A": "The shortest distance between an atom of the substrate and one of the film.", "interface_dipole_eV": "How far joining raises the film's levels against the substrate's, from where a common vacuum level puts them."}, "search": ["the learned potential PET-MAD, with D3's dispersion, relaxed 32 placings, and has a work of separation of 0.39 J/m² for this one", "ZnS ends, before relaxing and in one cell of its face, in ZnS, Zn₂S₂ at 1.1 Å, ZnS at 2.2 Å", "PbSe(111) is made neutral by a partly filled outer plane, and ends, before relaxing and in 2 cells of its face, in Pb, Se₂ at 1.8 Å", "this ZnS is the 4H polytype, with four planes of anions to a repeat"], "other_endings": [], "bonding": "shortest distance across 2.40 Å (Se–Zn, the film's atom first); contacts within 1.17 times their covalent radii and 0.7 Å of both atoms' shortest: Se–Zn 1.1 per nm² at 2.40 Å, Pb–Zn 1.1 per nm² at 2.87 Å", "structure": {"cell_A": [[7.592, 0.0, 0.0], [0.0, 12.425, 0.0], [0.0, 0.0, 60.48]], "symbols": "Zn S Zn Zn S S Zn S Zn S Zn Zn S S Zn S Zn S Zn Zn S S Zn S Zn S Zn Zn S S Zn S Zn S Zn Zn S S Zn S Zn S Zn Zn S S Zn S Zn S Zn Zn S S Zn S Zn S Zn Zn S S Zn S Zn S Zn Zn S S Zn S Zn S Zn Zn S S Zn S Zn S Zn Zn S S Zn S Zn S Zn Zn S S Zn S Pb Se Se Pb Pb Se Se Pb Pb Se Se Pb Pb Se Se Pb Pb Se Se Pb Pb Se Se Pb Pb Se Se Pb Pb Se Se Pb Pb Se Se Pb Pb Se Se Pb Pb Se Se Pb Pb Se Se Pb Pb Se Se Pb Pb Se Se Pb Pb Se Se Pb Pb Se Se Pb Pb Se Se Pb Pb Se Se Pb Pb Se Se Pb Pb Se Se Pb Pb Se Se Pb", "substrate_atoms": 96, "positions_from_the_learned_potential_A": [[7.59, 2.66, 8.03], [7.59, 0.62, 7.35], [1.89, 12.23, 8.41], [1.89, 6.01, 9.16], [1.9, 9.95, 8.48], [1.9, 3.84, 8.58], [3.79, 9.54, 9.63], [3.79, 7.03, 9.74], [1.9, 2.98, 10.86], [1.9, 0.69, 10.73], [7.59, 12.41, 11.88], [0.0, 6.2, 11.94], [7.59, 10.08, 11.91], [7.59, 3.87, 11.87], [1.9, 9.32, 12.99], [1.9, 6.99, 12.99], [0.0, 3.11, 14.08], [0.0, 0.78, 14.08], [1.9, 12.42, 15.18], [1.9, 6.21, 15.18], [1.9, 10.1, 15.18], [1.9, 3.89, 15.18], [3.8, 9.32, 16.27], [3.8, 6.99, 16.27], [1.9, 3.11, 17.37], [1.9, 0.78, 17.37], [0.0, 12.42, 18.47], [0.0, 6.21, 18.47], [0.0, 10.1, 18.47], [0.0, 3.89, 18.47], [1.9, 9.32, 19.56], [1.9, 6.99, 19.56], [0.0, 3.11, 20.66], [0.0, 0.78, 20.66], [1.9, 12.41, 21.71], [1.94, 6.16, 21.73], [1.92, 10.08, 21.78], [1.9, 3.85, 21.78], [3.83, 9.21, 22.84], [3.81, 6.91, 22.89], [1.91, 3.3, 24.07], [1.9, 0.82, 23.95], [0.0, 12.18, 24.51], [7.58, 6.15, 24.9], [7.48, 10.0, 24.96], [7.59, 3.84, 25.21], [1.88, 9.08, 25.64], [1.9, 6.91, 26.06], [3.8, 2.66, 8.03], [3.79, 0.62, 7.35], [5.69, 12.23, 8.41], [5.69, 6.01, 9.16], [5.69, 9.95, 8.48], [5.69, 3.84, 8.58], [7.59, 9.54, 9.63], [7.59, 7.03, 9.74], [5.69, 2.98, 10.86], [5.69, 0.69, 10.73], [3.79, 12.41, 11.88], [3.8, 6.2, 11.94], [3.8, 10.08, 11.91], [3.8, 3.87, 11.87], [5.69, 9.32, 12.99], [5.69, 6.99, 12.99], [3.8, 3.11, 14.08], [3.8, 0.78, 14.08], [5.69, 12.42, 15.18], [5.69, 6.21, 15.18], [5.69, 10.1, 15.18], [5.69, 3.89, 15.18], [7.59, 9.32, 16.27], [7.59, 6.99, 16.27], [5.69, 3.11, 17.37], [5.69, 0.78, 17.37], [3.8, 12.42, 18.47], [3.8, 6.21, 18.47], [3.8, 10.1, 18.47], [3.8, 3.89, 18.47], [5.69, 9.32, 19.56], [5.69, 6.99, 19.56], [3.8, 3.11, 20.66], [3.8, 0.78, 20.66], [5.69, 0.0, 21.71], [5.66, 6.16, 21.72], [5.68, 10.1, 21.75], [5.69, 3.84, 21.78], [7.56, 9.23, 22.74], [0.0, 6.94, 22.74], [5.67, 3.28, 24.07], [5.7, 0.82, 23.94], [3.8, 12.2, 24.55], [3.86, 6.03, 25.13], [3.86, 10.03, 25.09], [3.79, 3.76, 25.24], [5.67, 9.16, 26.43], [5.75, 6.91, 26.13], [7.2, 12.04, 53.13], [1.87, 12.04, 51.54], [5.84, 1.69, 51.74], [4.42, 12.04, 49.72], [0.66, 1.69, 49.85], [6.83, 12.04, 47.9], [3.16, 1.69, 48.01], [1.74, 12.04, 46.13], [5.54, 1.69, 46.13], [4.28, 12.04, 44.31], [0.48, 1.69, 44.31], [6.81, 12.04, 42.49], [3.01, 1.69, 42.49], [1.74, 12.04, 40.67], [5.54, 1.69, 40.67], [4.28, 12.04, 38.85], [0.48, 1.69, 38.85], [6.81, 12.04, 37.03], [3.01, 1.69, 37.03], [1.74, 12.04, 35.21], [5.54, 1.69, 35.21], [4.2, 12.04, 33.41], [0.41, 1.57, 33.32], [6.68, 12.12, 31.44], [2.98, 1.76, 31.55], [1.61, 12.13, 29.83], [5.51, 1.72, 29.77], [0.22, 1.69, 28.18], [7.2, 3.76, 53.13], [1.87, 3.76, 51.54], [5.84, 5.83, 51.74], [4.42, 3.76, 49.72], [0.66, 5.83, 49.85], [6.83, 3.76, 47.9], [3.16, 5.83, 48.01], [1.74, 3.76, 46.13], [5.54, 5.83, 46.13], [4.28, 3.76, 44.31], [0.48, 5.83, 44.31], [6.81, 3.76, 42.49], [3.01, 5.83, 42.49], [1.74, 3.76, 40.67], [5.54, 5.83, 40.67], [4.28, 3.76, 38.85], [0.48, 5.83, 38.85], [6.81, 3.76, 37.03], [3.01, 5.83, 37.03], [1.74, 3.76, 35.21], [5.54, 5.83, 35.21], [4.16, 3.75, 33.46], [0.34, 5.96, 33.39], [6.69, 3.79, 31.5], [2.97, 5.8, 31.58], [1.5, 3.67, 29.67], [5.36, 5.86, 29.94], [0.08, 5.84, 28.17], [7.2, 7.9, 53.13], [1.87, 7.9, 51.54], [5.84, 9.97, 51.74], [4.42, 7.9, 49.72], [0.66, 9.97, 49.85], [6.83, 7.9, 47.9], [3.16, 9.97, 48.01], [1.74, 7.9, 46.13], [5.54, 9.97, 46.13], [4.28, 7.9, 44.31], [0.48, 9.97, 44.31], [6.81, 7.9, 42.49], [3.01, 9.97, 42.49], [1.74, 7.9, 40.67], [5.54, 9.97, 40.67], [4.28, 7.9, 38.85], [0.48, 9.97, 38.85], [6.81, 7.9, 37.03], [3.01, 9.97, 37.03], [1.74, 7.9, 35.21], [5.54, 9.97, 35.21], [4.14, 7.88, 33.41], [0.55, 9.99, 33.43], [6.62, 7.92, 31.43], [2.85, 9.96, 31.76], [1.51, 7.82, 29.89], [5.91, 10.11, 28.62], [0.99, 9.98, 28.21]], "relaxed_positions_A": [[7.59, 2.66, 8.03], [7.59, 0.62, 7.35], [1.89, 12.23, 8.41], [1.89, 6.01, 9.16], [1.9, 9.95, 8.48], [1.9, 3.84, 8.58], [3.79, 9.54, 9.63], [3.79, 7.03, 9.74], [1.9, 2.98, 10.86], [1.9, 0.69, 10.73], [7.59, 12.41, 11.88], [0.0, 6.2, 11.94], [7.59, 10.08, 11.91], [7.59, 3.87, 11.87], [1.9, 9.32, 12.99], [1.9, 6.99, 12.99], [0.0, 3.11, 14.08], [0.0, 0.78, 14.08], [1.9, 12.42, 15.18], [1.9, 6.21, 15.18], [1.9, 10.1, 15.18], [1.9, 3.89, 15.18], [3.8, 9.32, 16.27], [3.8, 6.99, 16.27], [1.9, 3.11, 17.37], [1.9, 0.78, 17.37], [0.0, 12.42, 18.47], [0.0, 6.21, 18.47], [0.0, 10.1, 18.47], [0.0, 3.89, 18.47], [1.9, 9.32, 19.56], [1.9, 6.99, 19.56], [0.0, 3.11, 20.66], [0.0, 0.78, 20.66], [1.9, 12.42, 21.72], [1.94, 6.17, 21.74], [1.92, 10.09, 21.78], [1.9, 3.85, 21.77], [3.83, 9.21, 22.84], [3.81, 6.92, 22.89], [1.92, 3.31, 24.07], [1.9, 0.83, 23.96], [0.0, 12.2, 24.52], [7.58, 6.16, 24.92], [7.48, 10.02, 24.96], [7.6, 3.85, 25.2], [1.88, 9.09, 25.63], [1.9, 6.92, 26.07], [3.8, 2.66, 8.03], [3.79, 0.62, 7.35], [5.69, 12.23, 8.41], [5.69, 6.01, 9.16], [5.69, 9.95, 8.48], [5.69, 3.84, 8.58], [7.59, 9.54, 9.63], [7.59, 7.03, 9.74], [5.69, 2.98, 10.86], [5.69, 0.69, 10.73], [3.79, 12.41, 11.88], [3.8, 6.2, 11.94], [3.8, 10.08, 11.91], [3.8, 3.87, 11.87], [5.69, 9.32, 12.99], [5.69, 6.99, 12.99], [3.8, 3.11, 14.08], [3.8, 0.78, 14.08], [5.69, 12.42, 15.18], [5.69, 6.21, 15.18], [5.69, 10.1, 15.18], [5.69, 3.89, 15.18], [7.59, 9.32, 16.27], [7.59, 6.99, 16.27], [5.69, 3.11, 17.37], [5.69, 0.78, 17.37], [3.8, 12.42, 18.47], [3.8, 6.21, 18.47], [3.8, 10.1, 18.47], [3.8, 3.89, 18.47], [5.69, 9.32, 19.56], [5.69, 6.99, 19.56], [3.8, 3.11, 20.66], [3.8, 0.78, 20.66], [5.69, 0.01, 21.72], [5.67, 6.16, 21.73], [5.67, 10.11, 21.74], [5.69, 3.85, 21.77], [7.56, 9.23, 22.74], [0.01, 6.94, 22.75], [5.68, 3.3, 24.07], [5.7, 0.84, 23.95], [3.8, 12.22, 24.57], [3.85, 6.04, 25.17], [3.86, 10.05, 25.08], [3.8, 3.77, 25.24], [5.67, 9.16, 26.42], [5.76, 6.91, 26.14], [7.19, 12.03, 53.11], [1.86, 12.03, 51.52], [5.83, 1.68, 51.72], [4.4, 12.03, 49.7], [0.65, 1.68, 49.82], [6.82, 12.03, 47.87], [3.14, 1.68, 47.99], [1.73, 12.03, 46.11], [5.53, 1.68, 46.11], [4.26, 12.03, 44.29], [0.47, 1.68, 44.29], [6.8, 12.03, 42.47], [3.0, 1.68, 42.47], [1.73, 12.03, 40.65], [5.53, 1.68, 40.65], [4.26, 12.03, 38.83], [0.47, 1.68, 38.83], [6.8, 12.03, 37.01], [3.0, 1.68, 37.01], [1.73, 12.03, 35.19], [5.53, 1.68, 35.19], [4.2, 12.03, 33.38], [0.38, 1.58, 33.31], [6.67, 12.09, 31.44], [2.97, 1.75, 31.59], [1.63, 12.12, 29.83], [5.45, 1.69, 29.78], [0.18, 1.65, 28.22], [7.19, 3.75, 53.11], [1.86, 3.75, 51.52], [5.83, 5.82, 51.72], [4.4, 3.75, 49.7], [0.65, 5.82, 49.82], [6.82, 3.75, 47.87], [3.14, 5.82, 47.99], [1.73, 3.75, 46.11], [5.53, 5.82, 46.11], [4.26, 3.75, 44.29], [0.47, 5.82, 44.29], [6.8, 3.75, 42.47], [3.0, 5.82, 42.47], [1.73, 3.75, 40.65], [5.53, 5.82, 40.65], [4.26, 3.75, 38.83], [0.47, 5.82, 38.83], [6.8, 3.75, 37.01], [3.0, 5.82, 37.01], [1.73, 3.75, 35.19], [5.53, 5.82, 35.19], [4.17, 3.74, 33.43], [0.32, 5.95, 33.34], [6.67, 3.78, 31.49], [2.95, 5.78, 31.61], [1.52, 3.64, 29.68], [5.34, 5.87, 29.92], [0.09, 5.81, 28.22], [7.19, 7.89, 53.11], [1.86, 7.89, 51.52], [5.83, 9.96, 51.72], [4.4, 7.89, 49.7], [0.65, 9.96, 49.82], [6.82, 7.89, 47.87], [3.14, 9.96, 47.99], [1.73, 7.89, 46.11], [5.53, 9.96, 46.11], [4.26, 7.89, 44.29], [0.47, 9.96, 44.29], [6.8, 7.89, 42.47], [3.0, 9.96, 42.47], [1.73, 7.89, 40.65], [5.53, 9.96, 40.65], [4.26, 7.89, 38.83], [0.47, 9.96, 38.83], [6.8, 7.89, 37.01], [3.0, 9.96, 37.01], [1.73, 7.89, 35.19], [5.53, 9.96, 35.19], [4.14, 7.86, 33.4], [0.53, 9.98, 33.41], [6.59, 7.94, 31.4], [2.84, 9.95, 31.76], [1.52, 7.8, 29.9], [5.91, 10.12, 28.61], [1.0, 9.96, 28.23]], "largest_force_eV_per_A": 0.046}, "notes_on_the_results": {"warnings": ["PbSe's bare levels, and so the dipole, are those of its partly filled plane, and may be far from a real surface's. So may the line-up, where the crystals hardly bond.", "Spin–orbit coupling may close or invert PbSe's gap, so its edges may be out by a few tenths of an eV.", "The comparison with measurements had no search of the whole zone, and took every spin–orbit shift from r²SCAN, so it doesn't test how the edges of PbSe are found here."]}, "run_times": ["structure search with the learned potential PET-MAD and D3 (180 atoms): 496 s on 16 vCPUs (AMD EPYC).", "r²SCAN+rVV10 potentials and edges of a bulk crystal in our DFT code, 2 runs (2 to 8 atoms): 4 to 7 s each on 16 vCPUs (AMD EPYC).", "HSE06 band edges of a bulk crystal in our DFT code, 2 runs (2 to 8 atoms): 6 to 20 s each on 16 vCPUs (AMD EPYC, Intel Xeon).", "r²SCAN+rVV10 relaxation of a slab in our DFT code, 3 runs (84 to 180 atoms): 59 to 469 s each on 16 vCPUs (AMD EPYC, Intel Xeon).", "r²SCAN+rVV10 single point of a slab in our DFT code, 3 runs (84 to 180 atoms): 54 to 449 s each on 16 vCPUs (AMD EPYC, Intel Xeon).", "HSE06 band edges of ZnS, at listed points and over the zone, in our DFT code (8 atoms): 13 s on 16 vCPUs (AMD EPYC).", "HSE06 band edges of PbSe, at listed points and over the zone, in our DFT code (2 atoms): 9 s on 16 vCPUs (Intel Xeon).", "HSE06 band edges of PbSe over the zone, without and with spin–orbit coupling, each started from r²SCAN, in our DFT code (2 atoms): 41 s on 16 vCPUs (Intel Xeon)."]}